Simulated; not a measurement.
{"material": "P6₃/mcm Ti₅Si₃(10-10) on F-43m TiPtSn(110)", "family": "metals on semiconductors and insulators", "design": {"substrate": "TiPtSn", "film": "Ti5Si3", "fit": 1}, "method": "One abrupt interface between two stoichiometric slabs in vacuum, at 0 K, with the film strained to the substrate. Indices are on the axes of each space group's standard setting. Each crystal was relaxed beforehand in r²SCAN+rVV10 in VASP. The learned potential PET-MAD ranked its faces and endings, and with D3 chose the arrangement, and but for magnetic metals and some other magnets set the film's thinning and inner displacements and each slab's far face, which DFT holds as they are. r²SCAN+rVV10 in our DFT code (PAW, 480 eV, dipole correction) relaxed up to 6 Å on each side of the interface, and the same atoms of each slab alone, for up to three pairs of endings. The values are those of the pair with the highest work of separation less the cost of its two cuts, which is the potential's less what the bare slabs gain in DFT. Band edges are those of the unstrained bulk crystals in HSE06, plus any spin–orbit shift from r²SCAN in VASP, lined up by the atoms' potentials in each slab's middle, and followed to the interface along any field there.", "check_against_measurements": {"summary": "The barriers were compared with published measurements on 249 pairs, whatever face was measured and with a pair's two barriers related by its measured gap, and were 0.45 eV off for electrons and 0.53 for holes (root mean square), with the largest misses on wide gaps. Their differences between two substrates under one metal beat predicting none, though for electrons only narrowly without the gaps of over 5 eV, but those between two metals on one substrate didn't: they were 0.44 eV off against 0.38, though 70% of those measured at 0.2 eV or more had the right sign. The works were compared with those of 62 pairs, mostly from liquid drops on ceramics or glass and then raised by 28% (the median by which the solid metals' calculated surface energies exceed their liquids' measured surface tensions), and were 0.76 J/m² too high on average, most of all on nitrides, SiC and diamond, and their differences were worse than predicting none (1.04 against 0.54 J/m²). The dipole is unchecked. Where two metals' barriers were calculated to differ by 0.65 eV or more, the measured difference was typically a third of that, so a ranking of metals is the calculation's, and may not hold in real contacts. The 25 electron barriers that were calculated at 0.6 eV or less, with 1.5 eV or more for holes, were 0.5 eV too low on average. About a fifth of the library was added after this comparison: most of its magnets, ordered alloys and semimetals, every crystal of over 24 atoms, and those with Pr, Nd or a noble gas. Eleven electron barriers with those metals, seven of them Cr's, were then 0.77 eV off, or 0.43 without Cr on BN, which was 2.2 eV too low. Three more were stopped unfinished.", "properties": {"electron barrier": {"bar": "missed, with an error in a change of substrate of 0.63 eV, against a bar of 0.40 and 1.31 for predicting no change", "least_change_taken_as_resolved": "0.65 eV"}, "hole barrier": {"bar": "missed, with an error in a change of substrate of 0.80 eV, against a bar of 0.40 and 1.71 for predicting no change", "least_change_taken_as_resolved": "0.8 eV"}}, "failed": {"a barrier's change between two metals on one substrate": "an error of 0.44 eV, against a bar of 0.40 and 0.38 for predicting no change", "work of separation": "an error in a change of 1.04 J/m², against a bar of 0.45 and 0.54 for predicting no change"}}, "known_limit": "Against measurements of liquid metals on crystals with a gap, this method's works of separation did worse than predicting no change. They are those of ideal, clean faces, and can be many times the measured ones, above all on diamond, SiC and nitrides. Our DFT code often warns that a k-mesh, which is shifted off Γ, lacks the crystal's symmetry. For 107 bulk crystals with that warning, the HSE06 gaps were within 0.1 eV of VASP's. Its effect on the slabs is untested.", "warnings": ["Nothing tests how far the two crystals would react in time, or whether this interface could be grown. Other faces, endings or oxygen contents can give very different values."], "caution": "Some of these results are doubtful; see the notes after them.", "substrate": {"formula": "TiPtSn", "space_group": "F-43m", "lattice_lengths_A": [6.178, 6.178, 6.178], "face": "(110)", "cells_in_the_ending": 1, "outer_planes_before_relaxing": "TiPtSn, TiPtSn at 2.2 Å", "on_the_relaxed_bare_face": "each element's outermost atom lies at a depth of 0.0 Å for Sn, 0.4 Å for Ti and 0.4 Å for Pt", "hse06_gap_eV": 1.21, "r2scan_rvv10_gap_without_spin_orbit_coupling_eV": 0.99, "spin_orbit_coupling_included": true, "bare_ionisation_energy_eV": 4.86, "bare_electron_affinity_eV": 3.66}, "film": {"formula": "Ti5Si3", "space_group": "P6_3/mcm", "lattice_lengths_A": [7.44, 7.44, 5.104], "face": "(10-10)", "cells_in_the_ending": 1, "outer_planes_before_relaxing": "Ti₂, Ti₂ at 0.5 Å, Si₂ at 0.9 Å, Si₂ at 2.3 Å", "on_the_relaxed_bare_face": "each element's outermost atom lies at a depth of 0.0 Å for Ti and 0.3 Å for Si", "note": "The lattice lengths are the unstrained crystal's, and the bare levels the strained film's.", "bare_work_function_eV": 3.73}, "fit": "2 cells of Ti₅Si₃(10-10) on 3 of TiPtSn(110), with [1-210] along [1-1-2], in 81.0 Å² and 163 atoms; the film is strained by +4.8% and +1.7% in the plane and −1.5% along its normal", "values": {"electron_barrier_eV": 0.83, "hole_barrier_eV": 0.37, "work_of_separation_J_per_m2": 3.55, "shortest_distance_across_A": 2.6, "interface_dipole_eV": -0.76}, "standard_errors": {"work_of_separation_J_per_m2": 0.04, "electron_barrier_eV": 0.09, "hole_barrier_eV": 0.09, "interface_dipole_eV": 0.57, "shortest_distance_across_A": 0.1}, "definitions": {"electron_barrier_eV": "The substrate's conduction edge less the Fermi level.", "hole_barrier_eV": "The Fermi level less the substrate's valence edge.", "work_of_separation_J_per_m2": "The energy to part the interface into two relaxed slabs, with the film still strained.", "shortest_distance_across_A": "The shortest distance between an atom of the substrate and one of the film.", "interface_dipole_eV": "How far joining raises the film's levels against the substrate's, from where a common vacuum level puts them.", "standard_errors": "Rough allowances for tied endings, a field in a slab, charge in r²SCAN's bands or a semimetal's gap on the k-mesh. They aren't statistical, and leave out the method's own error."}, "search": ["the learned potential PET-MAD, with D3's dispersion, relaxed 30 placings of 3 pairs of endings, and has a work of separation of 3.72 J/m² for this one", "TiPtSn ends, before relaxing and in one cell of its face, in TiPtSn, TiPtSn at 2.2 Å", "Ti₅Si₃ ends, before relaxing and in one cell of its face, in Ti₂, Ti₂ at 0.5 Å, Si₂ at 0.9 Å, Si₂ at 2.3 Å"], "other_endings": ["in the same DFT with Ti₅Si₃ ending in Si₂, Ti₂ at 0.4 Å, Ti₂ at 0.9 Å, Ti₂Si₂ at 2.5 Å, which ranks 0.04 J/m² behind: electron barrier 0.66 eV, hole barrier 0.55 eV, dipole +0.38 eV and work of separation 3.64 J/m², with a bare work function of 4.70 eV for Ti₅Si₃ and Si–Pt nearest across (its joined cell's furthest atom, of Si, moved 0.28 Å; less sure, for states deep in a bare slab's gap)", "in the same DFT with Ti₅Si₃ ending in Ti₂Si₂, Ti₂ at 1.6 Å, Ti₂ at 2.1 Å, Si₂ at 2.5 Å, which ranks 0.66 J/m² behind: electron barrier 0.72 eV, hole barrier 0.48 eV, dipole −0.39 eV and work of separation 2.93 J/m², with a bare work function of 3.99 eV for Ti₅Si₃ and Si–Pt nearest across (its joined cell's furthest atom, of Sn, moved 0.35 Å; less sure, for states deep in a bare slab's gap)", "another pair of endings ties with the first, in this ranking or in the potential's alone, so its values could have come first"], "bonding": "shortest distance across 2.60 Å (Ti–Pt, the film's atom first); contacts within 1.17 times their covalent radii and 0.7 Å of both atoms' shortest: Ti–Pt 9.9 per nm² at 2.60–3.08 Å, Si–Ti 2.5 per nm² at 2.70–2.75 Å, Si–Sn 1.2 per nm² at 2.75 Å, Ti–Sn 11.1 per nm² at 2.79–3.41 Å, Ti–Ti 9.9 per nm² at 2.83–3.36 Å", "structure": {"cell_A": [[4.369, 6.178, 0.0], [-8.738, 6.178, 0.0], [0.0, 0.0, 48.0]], "symbols": "Ti Pt Sn Ti Pt Sn Ti Pt Sn Ti Pt Sn Ti Pt Sn Ti Pt Sn Ti Pt Sn Ti Pt Sn Ti Pt Sn Ti Pt Sn Ti Pt Sn Ti Pt Sn Ti Pt Sn Ti Pt Sn Ti Pt Sn Ti Pt Sn Ti Pt Sn Ti Pt Sn Ti Pt Sn Ti Pt Sn Ti Pt Sn Ti Pt Sn Ti Pt Sn Ti Pt Sn Ti Pt Sn Ti Pt Sn Ti Pt Sn Ti Pt Sn Ti Pt Sn Ti Pt Sn Ti Pt Sn Ti Pt Sn Ti Pt Sn Ti Ti Si Si Ti Ti Ti Ti Si Si Si Si Ti Ti Ti Ti Ti Ti Si Si Ti Ti Ti Ti Si Si Si Si Ti Ti Ti Ti Ti Ti Si Si Ti Ti Ti Ti Si Si Si Si Ti Ti Ti Ti Ti Ti Si Si Ti Ti Ti Ti Si Si Si Si Ti Ti Ti Ti", "substrate_atoms": 99, "positions_from_the_learned_potential_A": [[0.0, 6.03, 6.88], [-2.18, 10.73, 6.88], [-4.36, 9.09, 6.53], [-2.18, 9.26, 8.88], [-4.37, 7.71, 8.92], [-2.18, 6.2, 8.96], [-4.37, 6.18, 11.11], [-2.19, 10.81, 11.1], [-0.0, 9.26, 11.09], [-2.18, 9.27, 13.27], [-0.0, 7.72, 13.27], [-2.18, 6.18, 13.27], [-4.37, 12.36, 15.46], [-2.18, 10.81, 15.46], [-4.37, 9.27, 15.46], [-2.18, 9.27, 17.64], [-4.37, 7.72, 17.64], [-2.18, 6.18, 17.64], [-4.37, 6.18, 19.83], [-2.18, 10.81, 19.83], [-4.37, 9.27, 19.83], [-2.18, 9.27, 22.01], [-4.37, 7.72, 22.01], [-2.18, 6.18, 22.01], [-4.38, 6.18, 24.2], [-2.18, 10.8, 24.19], [-4.37, 9.28, 24.17], [-2.21, 9.27, 26.4], [-4.4, 7.7, 26.31], [-2.15, 6.22, 26.32], [-4.45, 5.84, 28.22], [-2.35, 10.77, 28.61], [-4.41, 8.81, 28.79], [-4.37, 6.03, 6.88], [2.19, 4.55, 6.88], [0.0, 2.91, 6.53], [-6.55, 9.26, 8.88], [-0.0, 1.53, 8.92], [-6.55, 6.2, 8.96], [-4.37, 12.36, 11.11], [2.18, 4.63, 11.1], [-4.37, 9.26, 11.09], [2.18, 3.09, 13.27], [-4.37, 7.72, 13.27], [-6.55, 6.18, 13.27], [0.0, 6.18, 15.46], [2.18, 4.63, 15.46], [0.0, 3.09, 15.46], [2.18, 3.09, 17.64], [0.0, 1.54, 17.64], [-6.55, 6.18, 17.64], [0.0, 0.0, 19.83], [2.18, 4.63, 19.83], [0.0, 3.09, 19.83], [-6.55, 9.27, 22.01], [0.0, 1.54, 22.01], [-6.55, 6.18, 22.01], [-0.0, 0.02, 24.18], [2.19, 4.65, 24.21], [0.01, 3.13, 24.15], [-6.49, 9.3, 26.37], [-0.0, 1.57, 26.27], [-6.65, 6.15, 26.37], [0.02, 0.22, 28.69], [2.39, 4.72, 28.61], [0.07, 3.2, 28.33], [-4.37, 12.21, 6.88], [-2.18, 4.55, 6.88], [0.0, 9.09, 6.53], [-2.18, 3.08, 8.88], [-0.0, 7.71, 8.92], [2.18, 6.2, 8.96], [0.0, 6.18, 11.11], [-2.19, 4.63, 11.1], [-0.0, 3.09, 11.09], [-2.18, 3.09, 13.27], [-0.0, 1.54, 13.27], [2.18, 6.18, 13.27], [-4.37, 6.18, 15.46], [-2.18, 4.63, 15.46], [0.0, 9.27, 15.46], [-2.18, 3.09, 17.64], [0.0, 7.72, 17.64], [2.18, 6.18, 17.64], [0.0, 6.18, 19.83], [-2.18, 4.63, 19.83], [0.0, 9.27, 19.83], [-2.18, 3.09, 22.01], [0.0, 7.72, 22.01], [2.18, 6.18, 22.01], [0.01, 6.19, 24.2], [-2.2, 4.64, 24.18], [-0.01, 9.27, 24.19], [-2.21, 3.1, 26.34], [0.02, 7.73, 26.38], [2.21, 6.19, 26.41], [0.05, 6.14, 28.68], [-2.21, 4.65, 28.45], [-0.02, 9.1, 28.68], [0.11, 5.69, 41.43], [-0.18, 0.64, 41.43], [1.59, 7.77, 41.47], [2.72, 4.74, 41.47], [-1.66, 3.17, 39.9], [1.61, 3.16, 39.9], [-4.4, 10.88, 39.37], [2.15, 6.25, 39.37], [0.2, 1.18, 39.03], [-0.26, 5.15, 39.03], [-2.44, 2.07, 37.65], [2.38, 4.26, 37.64], [-6.58, 7.8, 37.29], [-0.03, 3.16, 37.29], [3.78, 6.24, 36.75], [0.53, 6.27, 36.75], [-2.17, 2.43, 35.18], [2.12, 3.9, 35.18], [-0.64, 4.61, 35.16], [0.58, 1.72, 35.17], [0.53, 6.26, 33.62], [3.8, 6.24, 33.59], [-6.6, 7.79, 33.03], [-0.02, 3.16, 32.99], [2.42, 4.27, 32.73], [-2.43, 2.03, 32.74], [-0.28, 5.18, 31.27], [0.19, 1.13, 31.23], [-4.37, 10.89, 30.95], [2.15, 6.22, 30.98], [1.72, 3.11, 30.56], [-1.75, 3.07, 30.49], [-4.26, 8.78, 41.43], [-4.54, 3.73, 41.43], [-2.78, 10.86, 41.47], [-1.65, 7.83, 41.47], [-6.03, 6.26, 39.9], [-2.76, 6.25, 39.9], [-0.03, 7.8, 39.37], [-2.21, 9.34, 39.37], [-4.16, 4.27, 39.03], [-4.63, 8.24, 39.03], [-6.81, 5.15, 37.65], [-1.99, 7.35, 37.64], [-2.22, 4.71, 37.29], [-4.4, 6.25, 37.29], [-0.59, 9.33, 36.75], [-3.84, 9.36, 36.75], [-6.54, 5.53, 35.18], [-2.25, 6.98, 35.19], [-5.03, 7.72, 35.19], [-3.76, 4.78, 35.18], [-3.84, 9.41, 33.68], [-0.58, 9.32, 33.65], [-2.21, 4.72, 33.02], [-4.4, 6.25, 33.11], [-2.04, 7.41, 32.73], [-6.79, 5.12, 32.71], [-4.55, 8.26, 31.48], [-4.19, 4.29, 31.38], [-0.04, 7.76, 31.14], [-2.18, 9.37, 30.87], [-2.8, 6.34, 30.52], [-6.01, 6.32, 30.57]], "relaxed_positions_A": [[0.0, 6.03, 6.88], [-2.18, 10.73, 6.88], [-4.36, 9.09, 6.53], [-2.18, 9.26, 8.88], [-4.37, 7.71, 8.92], [-2.18, 6.2, 8.96], [-4.37, 6.18, 11.11], [-2.19, 10.81, 11.1], [0.0, 9.26, 11.09], [-2.18, 9.27, 13.27], [0.0, 7.72, 13.27], [-2.18, 6.18, 13.27], [-4.37, 12.36, 15.46], [-2.18, 10.81, 15.46], [-4.37, 9.27, 15.46], [-2.18, 9.27, 17.64], [-4.37, 7.72, 17.64], [-2.18, 6.18, 17.64], [-4.37, 6.18, 19.83], [-2.18, 10.81, 19.83], [-4.37, 9.27, 19.83], [-2.18, 9.27, 22.01], [-4.37, 7.72, 22.01], [-2.18, 6.18, 22.01], [-4.38, 6.17, 24.19], [-2.19, 10.8, 24.19], [-4.37, 9.27, 24.19], [-2.22, 9.25, 26.4], [-4.4, 7.68, 26.34], [-2.14, 6.2, 26.34], [-4.47, 5.76, 28.19], [-2.38, 10.75, 28.63], [-4.46, 8.79, 28.81], [-4.37, 6.03, 6.88], [2.19, 4.55, 6.88], [0.0, 2.91, 6.53], [-6.55, 9.26, 8.88], [-0.0, 1.53, 8.92], [-6.55, 6.2, 8.96], [-4.37, 12.36, 11.11], [2.18, 4.63, 11.1], [-4.37, 9.26, 11.09], [2.18, 3.09, 13.27], [-4.37, 7.72, 13.27], [-6.55, 6.18, 13.27], [0.0, 6.18, 15.46], [2.18, 4.63, 15.46], [0.0, 3.09, 15.46], [2.18, 3.09, 17.64], [0.0, 1.54, 17.64], [-6.55, 6.18, 17.64], [0.0, 0.0, 19.83], [2.18, 4.63, 19.83], [0.0, 3.09, 19.83], [-6.55, 9.27, 22.01], [0.0, 1.54, 22.01], [-6.55, 6.18, 22.01], [-0.01, 0.01, 24.18], [2.2, 4.64, 24.21], [0.01, 3.12, 24.16], [-6.49, 9.29, 26.38], [-0.0, 1.57, 26.29], [-6.66, 6.14, 26.37], [0.05, 0.23, 28.71], [2.38, 4.75, 28.68], [0.09, 3.2, 28.35], [-4.37, 12.21, 6.88], [-2.18, 4.55, 6.88], [0.0, 9.09, 6.53], [-2.18, 3.08, 8.88], [-0.0, 7.71, 8.92], [2.18, 6.2, 8.96], [0.0, 6.18, 11.11], [-2.19, 4.63, 11.1], [0.0, 3.09, 11.09], [-2.18, 3.09, 13.27], [0.0, 1.54, 13.27], [2.18, 6.18, 13.27], [-4.37, 6.18, 15.46], [-2.18, 4.63, 15.46], [0.0, 9.27, 15.46], [-2.18, 3.09, 17.64], [0.0, 7.72, 17.64], [2.18, 6.18, 17.64], [0.0, 6.18, 19.83], [-2.18, 4.63, 19.83], [0.0, 9.27, 19.83], [-2.18, 3.09, 22.01], [0.0, 7.72, 22.01], [2.18, 6.18, 22.01], [0.01, 6.18, 24.2], [-2.19, 4.63, 24.18], [-0.01, 9.26, 24.19], [-2.21, 3.09, 26.34], [0.01, 7.73, 26.36], [2.21, 6.18, 26.43], [0.03, 6.13, 28.71], [-2.22, 4.64, 28.49], [-0.03, 9.05, 28.69], [0.13, 5.71, 41.5], [-0.16, 0.66, 41.5], [1.61, 7.79, 41.54], [2.73, 4.76, 41.54], [-1.65, 3.19, 39.96], [1.62, 3.18, 39.96], [-4.38, 10.91, 39.44], [2.17, 6.27, 39.44], [0.22, 1.2, 39.1], [-0.25, 5.17, 39.1], [-2.43, 2.09, 37.71], [2.4, 4.28, 37.71], [-6.57, 7.82, 37.36], [-0.02, 3.18, 37.35], [3.8, 6.26, 36.82], [0.54, 6.29, 36.82], [-2.15, 2.47, 35.23], [2.12, 3.89, 35.23], [-0.62, 4.64, 35.21], [0.58, 1.73, 35.22], [0.53, 6.29, 33.65], [3.82, 6.24, 33.65], [-6.58, 7.8, 33.09], [-0.01, 3.18, 33.02], [2.45, 4.28, 32.77], [-2.39, 2.03, 32.77], [-0.29, 5.21, 31.28], [0.2, 1.15, 31.25], [-4.36, 10.89, 30.98], [2.18, 6.23, 31.0], [1.71, 3.11, 30.62], [-1.72, 3.13, 30.55], [-4.24, 8.8, 41.5], [-4.53, 3.75, 41.5], [-2.76, 10.88, 41.54], [-1.64, 7.85, 41.54], [-6.02, 6.28, 39.96], [-2.75, 6.27, 39.96], [-0.02, 7.82, 39.44], [-2.2, 9.36, 39.44], [-4.15, 4.29, 39.1], [-4.62, 8.26, 39.1], [-6.8, 5.18, 37.71], [-1.97, 7.37, 37.71], [-2.2, 4.73, 37.36], [-4.39, 6.27, 37.35], [-0.57, 9.35, 36.82], [-3.83, 9.38, 36.82], [-6.53, 5.56, 35.23], [-2.26, 7.0, 35.24], [-5.0, 7.74, 35.24], [-3.75, 4.8, 35.23], [-3.8, 9.42, 33.74], [-0.56, 9.34, 33.69], [-2.21, 4.74, 33.05], [-4.38, 6.29, 33.13], [-2.02, 7.44, 32.77], [-6.77, 5.14, 32.75], [-4.56, 8.3, 31.51], [-4.2, 4.33, 31.38], [-0.02, 7.78, 31.2], [-2.18, 9.4, 30.88], [-2.79, 6.34, 30.54], [-6.0, 6.33, 30.6]], "largest_force_eV_per_A": 0.061}, "notes_on_the_results": {"warnings": ["Alone, the slab of TiPtSn has states deep in its gap, as a face that isn't fully reconstructed does. Its bare levels, the dipole and the work may therefore be far from a real surface's, and so may the line-up where the crystals hardly bond."]}, "run_times": ["structure search with the learned potential PET-MAD and D3 (163 atoms): 211 s on 16 vCPUs (AMD EPYC).", "r²SCAN+rVV10 potentials and edges of a bulk crystal in our DFT code (3 atoms): 5 s on 16 vCPUs (AMD EPYC).", "HSE06 band edges of a bulk crystal in our DFT code (3 atoms): 8 s on 16 vCPUs (AMD EPYC).", "r²SCAN+rVV10 relaxation of a slab in our DFT code, 7 runs (64 to 163 atoms): 59 to 1,720 s each on 16 vCPUs (Intel Xeon).", "r²SCAN+rVV10 single point of a slab in our DFT code, 3 runs (163 atoms): 265 to 481 s each on 60 vCPUs (AMD EPYC, Intel Xeon).", "r²SCAN+rVV10 single point of a slab in our DFT code, 4 runs (64 to 99 atoms): 55 to 289 s each on 16 vCPUs (Intel Xeon)."]}